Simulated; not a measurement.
{"property": "energy of a planar fault in a random alloy", "host": "Mo", "host_structure": "bcc", "alloy": "Mo(1−x)Nb(x) at x = 0.25", "fault": "midpoint of the slip by 1/2[1 -1 1] on (1 1 0)", "series": ["The midpoint of the slip by 1/2[1 -1 1] on (1 1 0) in bcc Mo(1−x)Nb(x)"], "definition": "The energy is the excess over the same cell before it slips, for each unit of area. The midpoint lies at or near the top of the slip's barrier. It's the mean over six planes, each slipped in turn, with no atoms changing places, and so with no segregation. The alloy is taken as random, in the host's structure, and needn't be stable so.", "method": "r²SCAN, with plane waves and PAW, in a leaning periodic cell of 72 atoms with no vacuum, and one fault in its 14 Å. The cell is a special quasirandom one of our own making, with as many guests in each plane, annealed so that their pairs, and the changes in those on slipping, are near a random alloy's. Its volume and atoms were relaxed. After each slip the atoms and the cell's height relaxed again, with each atomic plane's centre held sideways. The plane waves faded out smoothly about a cutoff of 450 eV, with Gaussian smearing of 0.2 eV, and energies are taken to zero width. It was relaxed on 3×3×2 k-points, and its energy is on 6×5×4. The DFT code's search for lower electronic states ran on each final structure, on the coarser mesh, and included magnetic ones. PBEsol and RPBE repeated every slip as single points on r²SCAN's structures, at 300 and 300 eV. The structures were scaled by 0.993 for PBEsol and 1.008 for RPBE, which brings the pure host to that functional's own volume. There is no spin–orbit coupling, and no vibration or temperature. r²SCAN took 3 such cells, from different seeds, and the energy is their mean. The other methods took the first alone, and add r²SCAN's change from that to the mean. The details below are the first's.", "known_errors": "The energy of slip hasn't been checked against measurements. Denser k-meshes moved three metallic alloys' energies by about 2 mJ/m² or less, which is up to a third of a small one. Six pure metals in this short cell were within 3 mJ/m² of their own records, which is 16% for Ag. Dilute cells from different seeds can be alike, and then understate the error. ", "fault_energy_mJ_per_m2": {"r2SCAN": 1570, "PBEsol": 1548, "RPBE": 1415}, "agreement": "The methods agree on the sign. They span 155, or 10% of their mean size.", "by_cell_r2SCAN_mJ_per_m2": [1570, 1568, 1573], "by_slip_mJ_per_m2": {"r2SCAN": [1575, 1584, 1576, 1558, 1552, 1573], "PBEsol": [1551, 1559, 1553, 1540, 1534, 1551], "RPBE": [1419, 1427, 1420, 1405, 1398, 1419]}, "standard_deviation_of_single_slips_r2SCAN_mJ_per_m2": 12.1, "at_the_fault_r2SCAN": {"on_the_coarser_mesh_mJ_per_m2": 1579, "expansion_along_the_normal_ang": 0.19, "bonds_across_a_plane": {"Mo–Mo": {"count": 13.5, "mean_ang": 2.814}, "Mo–Nb": {"count": 9.0, "mean_ang": 2.809}, "Nb–Nb": {"count": 1.5, "mean_ang": 2.836}}}, "before_the_slip_r2SCAN": {"a_ang": 3.185, "a_over_the_host's": 1.011, "bonds_in_the_cell": {"Mo–Mo": {"count": 161.0, "mean_ang": 2.748}, "Mo–Nb": {"count": 110.0, "mean_ang": 2.767}, "Nb–Nb": {"count": 17.0, "mean_ang": 2.803}}, "mean_bader_charges_e": {"Mo": -0.18, "Nb": 0.54}, "cell_ang": [[7.356, -5.202, 0.0], [1.839, 10.404, 0.0], [0.0, 0.0, 13.515]], "atoms_ang": ["Mo 0.942 1.312 1.115", "Nb 7.342 -1.307 1.109", "Mo 3.709 1.314 1.129", "Mo 2.796 3.917 1.106", "Mo 6.421 1.309 1.106", "Mo 5.511 3.898 1.126", "Mo 1.840 6.495 1.114", "Mo 8.238 3.857 1.133", "Mo 4.592 6.485 1.128", "Nb 1.850 -1.298 1.168", "Nb 5.498 -3.913 1.140", "Mo 4.596 -1.288 1.133", "Nb -0.017 -0.018 3.380", "Mo 6.405 -2.576 3.424", "Mo 2.792 -0.027 3.394", "Nb 1.861 2.595 3.356", "Mo 5.500 0.000 3.378", "Mo 4.624 2.594 3.342", "Nb 0.918 5.240 3.373", "Mo 7.340 2.602 3.363", "Mo 3.702 5.219 3.369", "Mo 2.774 7.775 3.395", "Mo 6.404 5.205 3.382", "Mo 3.682 -2.597 3.392", "Nb 0.905 1.299 5.672", "Mo 7.346 -1.291 5.631", "Nb 3.693 1.288 5.635", "Mo 2.753 3.936 5.632", "Mo 6.445 1.262 5.623", "Nb 5.512 3.899 5.608", "Mo 1.852 6.520 5.625", "Mo 8.284 3.889 5.629", "Mo 4.598 6.530 5.632", "Mo 1.847 -1.324 5.632", "Mo 5.500 -3.879 5.622", "Mo 4.593 -1.319 5.644", "Mo 0.007 0.002 7.882", "Mo 6.429 -2.595 7.868", "Mo 2.759 -0.010 7.880", "Mo 1.852 2.595 7.901", "Mo 5.508 0.001 7.878", "Mo 4.580 2.602 7.916", "Nb 0.943 5.195 7.885", "Nb 7.357 2.608 7.890", "Mo 3.679 5.200 7.886", "Mo 2.776 7.793 7.866", "Nb 6.425 5.237 7.893", "Mo 3.661 -2.599 7.864", "Mo 0.930 1.318 10.112", "Nb 7.373 -1.319 10.155", "Mo 3.688 1.336 10.127", "Mo 2.779 3.898 10.152", "Mo 6.428 1.310 10.163", "Mo 5.507 3.901 10.155", "Mo 1.839 6.488 10.152", "Mo 8.255 3.912 10.130", "Mo 4.597 6.476 10.134", "Nb 1.820 -1.293 10.096", "Mo 5.516 -3.913 10.135", "Nb 4.595 -1.303 10.120", "Nb -0.030 0.020 12.391", "Mo 6.414 -2.594 12.366", "Nb 2.808 0.026 12.378", "Mo 1.852 2.620 12.392", "Mo 5.544 0.017 12.392", "Mo 4.608 2.622 12.388", "Mo 0.927 5.200 12.392", "Mo 7.326 2.607 12.393", "Mo 3.694 5.171 12.395", "Nb 2.749 7.756 12.387", "Mo 6.402 5.188 12.379", "Mo 3.693 -2.630 12.400"]}, "run_times": ["r²SCAN relaxation of the perfect crystal, in the DFT code (1 atoms): 13 s on 8 vCPUs (AMD EPYC).", "r²SCAN relaxation and single point of the perfect alloy, in the DFT code, 3 runs (72 atoms): 646 to 918 s each on 16 vCPUs (AMD EPYC).", "r²SCAN relaxation and single point of the alloy, slipped on one plane, in the DFT code, 18 runs (72 atoms): 548 to 787 s each on 16 vCPUs (AMD EPYC).", "PBEsol search for the perfect crystal's volume, in the DFT code (1 atoms): 5 s on 8 vCPUs (AMD EPYC).", "PBEsol single points on r²SCAN's structures, in the DFT code, 7 runs (72 atoms): 163 to 271 s each on 16 vCPUs (AMD EPYC).", "RPBE search for the perfect crystal's volume, in the DFT code (1 atoms): 6 s on 8 vCPUs (AMD EPYC).", "RPBE single points on r²SCAN's structures, in the DFT code, 7 runs (72 atoms): 160 to 240 s each on 16 vCPUs (AMD EPYC)."]}